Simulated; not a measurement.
{"formula": "Ce2US3", "space_group": "P-3m1", "property": "a calculation that gave no result", "of": {"calculation": "a core-hole calculation", "settings": {"element": "U", "functional": "hse06"}}, "method": {"name": "a core-hole calculation in HSE06, for the crystal as relaxed in r²SCAN", "program": "dft"}, "notes": ["The remaining notes are on the crystal's structure and ground state.", "r²SCAN leaves the 4f electron of trivalent Ce at the Fermi level, which can make an insulator a metal. A partly filled 4f shell has several states in r²SCAN, and a calculation can end in one that is up to 0.1 eV per atom above the lowest.", "A partly filled 5f shell has several states in r²SCAN, and a calculation can end in one that is up to 0.1 eV per atom above the lowest, with another gap and another ranking of the magnetic orders. In our tests, r²SCAN's volumes for metals with moments on uranium ran from 4% too small to 7% too large.", "DFT can miss strong correlation in the 5f bands of uranium, so the real states at the Fermi level may be quite different.", "r²SCAN can give a metal moments that are too large, or that the real one lacks, and can choose the wrong order."], "caution": "The crystal's structure or ground state is in some doubt; see the notes after the results.", "structure": {"cell": {"a": 4.071, "c": 9.84}, "sites": [["Ce", "2d", "1/3", "2/3", 0.3255], ["U", "1a", 0, 0, 0], ["S", "1b", 0, 0, 0.5], ["S", "2d", "1/3", "2/3", 0.8415]], "relaxed_in": "r²SCAN", "starting_structure": "a guess, made by putting other elements into another crystal's structure, and relaxing or resizing it with learned potentials"}, "ground_state": {"method": "r²SCAN", "program": "dft", "energy_above_hull_meV_per_atom": 14, "magnetic_order": "ferrimagnetic", "kind_of_order_is_decided_in_this_method": false}, "notes_on_the_results": {"notes": ["The electrons did not reach self-consistency.", "The remaining notes are on the crystal's structure and ground state.", "The ground state's moments on uranium are the spins alone, without the orbital moments that spin–orbit coupling brings. The real moments on uranium, and their order, may be quite different, and in many such metals they vanish.", "The magnetic order is undecided, since the lowest states are too close to rank with confidence."]}, "run_times": {"this_calculation": ["HSE06 single point (6 atoms, 192 k-points, spin-polarised): 52 min on 16 vCPUs (Intel Xeon).", "HSE06 ΔSCF core-level binding energy from a ground state and a core-hole run, with its SCF unconverged (48 atoms, 3×3×3 k-mesh, spin-polarised): 35 min on 32 vCPUs (Intel Xeon).", "Together these used 32 vCPU-hours."]}}